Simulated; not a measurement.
{"property": "segregation of a dopant, solute or vacancy to a planar fault", "host": "BN", "host_structure": "zinc-blende", "fault": "intrinsic stacking fault on (1 1 1)", "guest": "Zr on a site of B, at a charge of +1", "series": ["Guests on sites of B at the intrinsic stacking fault on (1 1 1) in zinc-blende BN"], "definition": "A segregation energy is that of the cell with the guest at a site, less that with it at the reference, 10.7 Å from the fault's middle. A negative one means that the fault binds the guest. The cell has a uniform background of opposite charge, and no free carriers. The record is for this charge alone, which needn't be the stable one. The fault is polar: in r²SCAN an electron's potential energy steps by +0.083 eV across it, as the height rises towards the cation face. So a positive guest lies 0.083 eV higher anywhere below the fault, until free carriers screen the step. Its energies are shifted to count from the crystal on the other side, with the repeated cell's own field taken out. Every method takes r²SCAN's step, so they agree more than they otherwise would.", "method": "r²SCAN, with plane waves and PAW, in a fixed periodic cell of 264 sites, in which the faults lie 23 Å apart and the guest 8.8 Å from its images. The learned potential PET-MAD, which knows no charge, relaxed 24 starts, with the guest or its neighbours pushed off each site. r²SCAN relaxed every atom, from each ideal site, shaken and without symmetry. The plane waves faded out smoothly about a cutoff of 510 eV, with Gaussian smearing of 0.01 eV, and energies are taken to zero width. The k-mesh was 3×3×1, shifted off Γ. The DFT code's search for lower electronic states ran on each final structure, and included magnetic ones. HSE06 and PBEsol repeated the main sites as single points on r²SCAN's structures, at 480 and 480 eV. The structures were scaled by 0.999 for PBEsol, which brings the pure host to that functional's own volume. There is no spin–orbit coupling, and no vibration or temperature. Neighbours are listed out to 1.91 Å, or to 1.22 times the nearest one's distance if that is more.", "known_errors": "No segregation energy has been checked against a measurement. Wider or longer cells moved ten guests' energies by 0.003 eV (3%) on average, and at most by 0.019. A search with about three times the starts, and harder shakes, changed one of 32 cases drawn at random by over 0.01 eV: an interstitial H, by 0.08. None of those guests had a lone pair.", "segregation_energy_on_the_site_nearest_the_fault's_middle_eV": {"r2SCAN": -0.749, "HSE06": -0.738, "PBEsol": -0.685}, "agreement": "The methods agree on the sign. They span 0.064, or 9% of their mean size.", "sites": [{"height_ang": 0.26, "segregation_energy_eV": {"r2SCAN": -0.749, "HSE06": -0.738, "PBEsol": -0.685}, "r2SCAN": {"without_the_guest": {"stacking": "hexagonal", "neighbours_ang": "3 N at 1.566, 1 N at 1.574", "bader_charge_e": 2.26}, "neighbours_ang": "3 N at 1.924, 1 N at 1.929", "move_off_the_site_ang": 0.03, "bader_charge_e": 2.29, "gap_on_a_mesh_that_misses_the_band_edges_eV": 3.7}}, {"height_ang": -1.84, "segregation_energy_eV": {"r2SCAN": -0.053, "HSE06": -0.042, "PBEsol": -0.03}, "r2SCAN": {"without_the_guest": {"stacking": "hexagonal", "neighbours_ang": "3 N at 1.564, 1 N at 1.575", "bader_charge_e": 2.26}, "neighbours_ang": "1 N at 1.897, 3 N at 1.916", "move_off_the_site_ang": 0.05, "bader_charge_e": 2.26, "gap_on_a_mesh_that_misses_the_band_edges_eV": 3.8}}, {"height_ang": 2.36, "segregation_energy_eV": {"r2SCAN": -0.629}, "r2SCAN": {"without_the_guest": {"stacking": "cubic", "neighbours_ang": "4 N at 1.564", "bader_charge_e": 2.27}, "neighbours_ang": "3 N at 1.919, 1 N at 1.936", "move_off_the_site_ang": 0.05, "bader_charge_e": 2.29, "gap_on_a_mesh_that_misses_the_band_edges_eV": 3.8}}, {"height_ang": -3.93, "segregation_energy_eV": {"r2SCAN": 0.143}, "r2SCAN": {"without_the_guest": {"stacking": "cubic", "neighbours_ang": "4 N at 1.563", "bader_charge_e": 2.26}, "neighbours_ang": "4 N at 1.909", "move_off_the_site_ang": 0.02, "bader_charge_e": 2.26, "gap_on_a_mesh_that_misses_the_band_edges_eV": 3.84}}, {"height_ang": -10.18, "segregation_energy_eV": {"r2SCAN": 0.083}, "r2SCAN": {"without_the_guest": {"stacking": "cubic", "neighbours_ang": "4 N at 1.563", "bader_charge_e": 2.26}, "neighbours_ang": "1 N at 1.907, 3 N at 1.912", "move_off_the_site_ang": 0.04, "bader_charge_e": 2.26, "gap_on_a_mesh_that_misses_the_band_edges_eV": 3.79}}, {"height_ang": 10.7, "role": "the reference", "stands_at_eV": 0.0, "r2SCAN": {"without_the_guest": {"stacking": "cubic", "neighbours_ang": "4 N at 1.563", "bader_charge_e": 2.26}, "neighbours_ang": "1 N at 1.907, 3 N at 1.912", "move_off_the_site_ang": 0.04, "bader_charge_e": 2.26, "gap_on_a_mesh_that_misses_the_band_edges_eV": 3.81}}], "clean_fault_r2SCAN": {"energy_mJ_per_m2": 208, "expansion_along_the_normal_ang": 0.037, "volume_for_each_site_ang3": 5.89}, "perfect_crystal_r2SCAN": {"space_group": "F-43m (216)", "unstrained_cell_to_which_the_indices_refer": {"a_ang": 3.61, "b_ang": 3.61, "c_ang": 3.61, "alpha": 90.0, "beta": 90.0, "gamma": 90.0}, "bulk_modulus_at_fixed_shape_and_sites_GPa": 391, "unstrained_gap_eV": 5.0}, "structures_r2SCAN": {"about": "The atoms are those nearest the guest, in Å from it, with z along the fault's normal.", "cell_ang": [[7.657, -4.421, 0.0], [0.0, 8.842, 0.0], [0.0, 0.0, 22.962]], "at_a_height_of_0.26_ang": ["Zr 0.000 0.000 0.000", "N -1.576 -0.910 -0.624", "N 0.000 1.820 -0.624", "N 1.576 -0.910 -0.624", "N 0.000 0.000 1.929", "N 0.000 0.000 -2.538", "B 1.294 2.308 0.016", "B 2.646 -0.033 0.016", "B -1.352 -2.275 0.016", "B 1.352 -2.275 0.016", "B -2.646 -0.033 0.016", "B -1.294 2.308 0.016", "B -1.362 -0.787 -2.136", "B 1.362 -0.787 -2.136", "B 0.000 1.573 -2.136", "B -1.305 -0.754 2.228", "B 0.000 1.507 2.228", "B 1.305 -0.754 2.228"], "at_the_reference": ["Zr 0.000 0.000 0.000", "N 0.000 0.000 1.907", "N 1.549 0.894 -0.676", "N 0.000 -1.789 -0.676", "N -1.549 0.894 -0.676", "B 1.342 2.272 -0.047", "B 2.639 0.026 -0.047", "B -1.297 -2.299 -0.047", "B 1.297 -2.299 -0.047", "B -2.639 0.026 -0.047", "B -1.342 2.272 -0.047", "B -1.305 -0.754 2.170", "B 1.305 -0.754 2.170", "B 0.000 1.507 2.170", "B 1.339 0.773 -2.194", "B 0.000 -1.546 -2.194", "B -1.339 0.773 -2.194"]}, "run_times": ["r²SCAN relaxation of the perfect crystal, in the DFT code (2 atoms): 6 s on 8 vCPUs (AMD EPYC).", "r²SCAN relaxation of a fault, with single points of it and of the perfect crystal, in the DFT code, 2 runs (22 to 46 atoms): 34 to 106 s each on 16 vCPUs (AMD EPYC).", "a search of a guest's sites and forms on the learned potential PET-MAD (264 atoms): 397 s on 16 vCPUs (AMD EPYC).", "r²SCAN runs of the wide cell without a guest, in the DFT code, 2 runs (264 atoms): 30 to 66 s each on 16 vCPUs (AMD EPYC, Intel Xeon Platinum 8488C).", "r²SCAN relaxation and single point of a guest at one site, in the DFT code, 6 runs (264 atoms): 268 to 911 s each on 16 vCPUs (AMD EPYC, Intel Xeon).", "HSE06 single points on r²SCAN's structures, in the DFT code (264 atoms): 55 s on one H100.", "PBEsol search for the perfect crystal's volume, in the DFT code (2 atoms): 4 s on 8 vCPUs (AMD EPYC).", "PBEsol single points on r²SCAN's structures, in the DFT code, 3 runs (264 atoms): 90 to 160 s each on 16 vCPUs (AMD EPYC, Intel Xeon, Intel Xeon 6975P-C)."]}